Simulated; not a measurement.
{"series": "Reactions of WOCl4 in the gas: abstraction at W–Cl", "what_changes": "the other molecule", "about": "These values are gathered from the members' own records, and the series may have further members that aren't given here. A pair of members is compared in the methods that have both. The methods disagree on it if two put it in opposite orders, each by more than any stated margin, and it's otherwise too close to tell if one is within that margin. Signs are counted likewise. A percentage is null where the mean size is within the margin. Agreement between methods doesn't show that they're right.", "quantities": [{"quantity": "the reaction's enthalpy at 298 K, in kJ/mol", "methods_and_checks": ["Single points in def2-TZVPD in PySCF, on ωB97X-D3(BJ) structures (or in a few cases ωB97X-V's) that the learned potential OrbMol-v2 proposed, with harmonic thermal terms. Each is one reaction of free molecules in the gas, which was listed by rule, and the pair may react faster in another way. Against measurements on small molecules, ωB97M-V missed three of our five marks. Its reaction enthalpies are off by 7 kJ/mol on average (8%) in 27 cases with no transition metal, which passed, and by 20 (24%) in 14 with one, which missed. Its 16 rates of abstraction are off threefold on average, which passed. Its 12 other rates are off twentyfold, and their changes between like cases by 106%, which missed. The worst are its only two of transition metals: Ti(NMe2)4 with NH3 is ten million times too slow, for no known reason, and Fe(CO)4 with H2, which changes spin, 20,000 times too fast. Its 20 activation energies are off by 7 kJ/mol (42%), which missed. In that order CCSD(T), which lacks that Ti case, is off by 6%, 16%, elevenfold, eightfold and 21%. Four more cases have no calculated rate. Nearly all the rates are of silanes and germanes, and none is of Mo, W, Ru, Rh or Ir, nor of an exchange between centres, a silylation, an addition to an oxo or a transfer of O."], "members": [{"member": "WOCl4 + CH3 → WOCl3 + CH3Cl", "note": "Its own record has doubts.", "ωB97M-V": -84.8, "PW6B95-D3(BJ)": -68.6, "PBE0-D3(BJ)": -64.6, "r²SCAN-D4": -28.6}, {"member": "WOCl4 + GeH3 → WOCl3 + GeH3Cl", "note": "Its own record has doubts.", "ωB97M-V": -137.9, "PW6B95-D3(BJ)": -122.9, "PBE0-D3(BJ)": -118.8, "r²SCAN-D4": -94.6}, {"member": "WOCl4 + H → WOCl3 + HCl", "note": "Its own record has doubts.", "ωB97M-V": -161.1, "PW6B95-D3(BJ)": -142.5, "PBE0-D3(BJ)": -136.6, "r²SCAN-D4": -119.7}, {"member": "WOCl4 + SiCl3 → WOCl3 + SiCl4", "note": "Its own record has doubts.", "ωB97M-V": -194.1, "PW6B95-D3(BJ)": -163.9, "PBE0-D3(BJ)": -160.1, "r²SCAN-D4": -136.8}, {"member": "WOCl4 + SiH3 → WOCl3 + SiH3Cl", "note": "Its own record has doubts.", "ωB97M-V": -191.6, "PW6B95-D3(BJ)": -168.5, "PBE0-D3(BJ)": -160.7, "r²SCAN-D4": -137.0}], "agreement": {"margin": 4.0, "all methods": {"on_each_member's_sign": {"agree": 5, "disagree": 0}, "on_each_pair's_order": {"agree": 9, "disagree": 0, "too_close_to_tell": 1}}, "PW6B95-D3(BJ) against ωB97M-V": {"on_each_member's_sign": {"agree": 5, "disagree": 0}, "on_each_pair's_order": {"agree": 9, "disagree": 0, "too_close_to_tell": 1}, "mean_difference": 20.6, "mean_absolute_difference_as_percent_of_the_mean_size": 13.4, "mean_absolute_difference_in_changes_between_members_as_percent_of_their_mean_size": 13.7}, "PBE0-D3(BJ) against ωB97M-V": {"on_each_member's_sign": {"agree": 5, "disagree": 0}, "on_each_pair's_order": {"agree": 9, "disagree": 0, "too_close_to_tell": 1}, "mean_difference": 25.7, "mean_absolute_difference_as_percent_of_the_mean_size": 16.7, "mean_absolute_difference_in_changes_between_members_as_percent_of_their_mean_size": 14.9}, "r²SCAN-D4 against ωB97M-V": {"on_each_member's_sign": {"agree": 5, "disagree": 0}, "on_each_pair's_order": {"agree": 9, "disagree": 0, "too_close_to_tell": 1}, "mean_difference": 50.6, "mean_absolute_difference_as_percent_of_the_mean_size": 32.9, "mean_absolute_difference_in_changes_between_members_as_percent_of_their_mean_size": 16.4}}}, {"quantity": "the enthalpy of the fastest path's highest saddle over the free reactants at 298 K, in kJ/mol", "methods_and_checks": ["Single points in def2-TZVPD in PySCF, on ωB97X-D3(BJ) structures (or in a few cases ωB97X-V's) that the learned potential OrbMol-v2 proposed, with harmonic thermal terms. Each is one reaction of free molecules in the gas, which was listed by rule, and the pair may react faster in another way. Against measurements on small molecules, ωB97M-V missed three of our five marks. Its reaction enthalpies are off by 7 kJ/mol on average (8%) in 27 cases with no transition metal, which passed, and by 20 (24%) in 14 with one, which missed. Its 16 rates of abstraction are off threefold on average, which passed. Its 12 other rates are off twentyfold, and their changes between like cases by 106%, which missed. The worst are its only two of transition metals: Ti(NMe2)4 with NH3 is ten million times too slow, for no known reason, and Fe(CO)4 with H2, which changes spin, 20,000 times too fast. Its 20 activation energies are off by 7 kJ/mol (42%), which missed. In that order CCSD(T), which lacks that Ti case, is off by 6%, 16%, elevenfold, eightfold and 21%. Four more cases have no calculated rate. Nearly all the rates are of silanes and germanes, and none is of Mo, W, Ru, Rh or Ir, nor of an exchange between centres, a silylation, an addition to an oxo or a transfer of O."], "members": [{"member": "WOCl4 + CH3 → WOCl3 + CH3Cl", "note": "Its own record has doubts.", "ωB97M-V": 11.9, "PW6B95-D3(BJ)": -4.6, "PBE0-D3(BJ)": -3.8, "r²SCAN-D4": -6.1}, {"member": "WOCl4 + H → WOCl3 + HCl", "note": "Its own record has doubts.", "ωB97M-V": 10.5, "PW6B95-D3(BJ)": -2.2, "PBE0-D3(BJ)": -4.6, "r²SCAN-D4": -15.7}], "agreement": {"margin": 4.0, "all methods": {"on_each_member's_sign": {"agree": 0, "disagree": 2}, "on_each_pair's_order": {"agree": 0, "disagree": 0, "too_close_to_tell": 1}}, "PW6B95-D3(BJ) against ωB97M-V": {"on_each_member's_sign": {"agree": 0, "disagree": 1, "too_close_to_tell": 1}, "on_each_pair's_order": {"agree": 0, "disagree": 0, "too_close_to_tell": 1}, "mean_difference": -14.6, "mean_absolute_difference_as_percent_of_the_mean_size": 130.4, "mean_absolute_difference_in_changes_between_members_as_percent_of_their_mean_size": null}, "PBE0-D3(BJ) against ωB97M-V": {"on_each_member's_sign": {"agree": 0, "disagree": 1, "too_close_to_tell": 1}, "on_each_pair's_order": {"agree": 0, "disagree": 0, "too_close_to_tell": 1}, "mean_difference": -15.4, "mean_absolute_difference_as_percent_of_the_mean_size": 137.5, "mean_absolute_difference_in_changes_between_members_as_percent_of_their_mean_size": null}, "r²SCAN-D4 against ωB97M-V": {"on_each_member's_sign": {"agree": 0, "disagree": 2}, "on_each_pair's_order": {"agree": 0, "disagree": 0, "too_close_to_tell": 1}, "mean_difference": -22.1, "mean_absolute_difference_as_percent_of_the_mean_size": 197.3, "mean_absolute_difference_in_changes_between_members_as_percent_of_their_mean_size": null}}}]}